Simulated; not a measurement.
{"property": "nucleation of a metal on a surface: a small cluster", "metal": "Mo", "atoms": 3, "substrate": "Ru(0001), with a full layer of H in fcc hollows", "series": ["Mo clusters on Ru(0001), with a full layer of H in fcc hollows, by the number of atoms", "Clusters of 3 atoms on Ru(0001), with a full layer of H in fcc hollows, by the metal", "Clusters of 3 Mo atoms, by the substrate"], "slab": "The slab was cut from the bulk crystal, with 4 atomic layers. The lowest 2 are held at the bulk's places. Its cell has 80 atoms.", "method": "Plane-wave PAW DFT, with a dipole correction, a 3×3 k-mesh and 0.15 eV of Gaussian smearing, from which the energies are extrapolated to none. r²SCAN+rVV10 (cutoff 510 eV) chose the structures. RPBE (510 eV) and PBEsol (510 eV) relaxed those again wherever they give a value, with no wider search. All are on r²SCAN+rVV10's lattice. In the DFT code each final energy had a search for lower electronic states with collinear spins, which doesn't try every magnetic order. There is no spin–orbit, zero-point or thermal term, and no vibrations were calculated. The free atom is in each method's lowest state, which needn't be the real atom's.", "search": "The learned potentials PET-MAD-S v1.6.0 and PET-OMat-S v1.0.0 (with D3) and a third one relaxed 530 random, grown and altered starts, and any that split or came within 4.3 Å of its periodic image was dropped. r²SCAN+rVV10 at 450 eV on a 2×2 k-mesh shifted off Γ began to relax 9 of their low structures, and went on with 1, of which 1 had the full settings. A potential also chose some of the relaxations' steps, but every structure here ends on DFT's own forces (at most 0.06 eV/Å, or 0.08 in the other relaxed methods).", "definitions": "On the learned potentials most of this metal's clusters break bonds of this surface, so flat and heaped ones aren't compared. The energies are of the lowest structure that was met by relaxing clusters onto the surface, and include any reaction, so the binding against free atoms is only a lower bound. A positive binding is a gain.", "known_errors": "This method missed our own marks against measurements. In r²SCAN+rVV10, dimers' binding on metals had a median error of 47% (0.09 eV; always guessing the measured median gives 34%), too strong in 6 of 14, with the right sign in 10 of 11 changes over 0.1 eV. Lone atoms' binding, nearly all on metals, had a median error of 26% (0.53 eV; always guessing the measured median gives 15%), too strong in 21 of 26, with the right sign in 48 of 62 changes over 0.1 eV. Whether the flat cluster of six is the lower gave the observed wetting in 50 of 59 pairs, and wrongly said 'wets' in 9 and 'does not wet' in 0, while guessing that metals alone are wetted gets 50. No nitride, silica or passivated face was among these. A search of twice the effort from another seed, on 5 random pairs of this sort, ended over 0.1 eV lower for 3 of 10 structures and as much higher for 1 (by at most 0.6 eV, or 4% of that one's binding against free atoms).", "doubts": ["Some of these results are doubtful; see the notes after them."], "energies_eV": {"binding per atom, against lone adatoms": {"r²SCAN+rVV10": 1.54, "RPBE": 1.58, "PBEsol": 1.5}, "energy per atom over the bulk metal": {"r²SCAN+rVV10": 0.98, "RPBE": 0.84, "PBEsol": 1.08}, "binding per atom, against free atoms": {"r²SCAN+rVV10": 5.0, "RPBE": 4.81, "PBEsol": 6.04}}, "agreement_on_the_sign": {"binding per atom, against lone adatoms": "all 3 methods agree"}, "structures_in_r²SCAN+rVV10": {"surface_cell_ang": [[10.79, 0.0], [-5.39, 9.34]], "lowest": {"shape": "planar", "distances_between_neighbours_ang": [2.42, 2.42, 2.42], "each_atom's_nearest_in_the_slab_ang": ["H 1.87, H 1.92, Ru 2.55, Ru 2.55", "H 1.87, H 1.92, Ru 2.55, Ru 2.55", "H 1.87, H 1.92, Ru 2.55, Ru 2.55"], "heights_over_the_clean_slab's_highest_atom_but_H_ang": [2.15, 2.15, 2.15], "slab_bonds_parted": {"H–Ru": 9}, "largest_move_of_a_slab_atom_but_H_ang": 0.1, "bader_charge_e": 2.56, "atoms'_Hirshfeld_moments_muB": [0.0, 0.0, 0.0], "moment_of_the_cell_muB": 0.0, "work_function_eV": 4.43, "binding_within_the_cluster_lifted_off_and_frozen_eV": 3.41, "binding_of_that_frozen_cluster_to_the_slab_eV": 11.61, "distance_to_its_periodic_image_ang": 8.7, "atoms_from_its_middle_ang": ["Mo -0.74 1.18 0.00", "Mo -0.65 -1.23 0.00", "Mo 1.39 0.05 0.00"], "nearest_slab_atoms_ang": ["H -1.59 -0.09 1.15", "H 0.88 -1.33 1.15", "H 0.72 1.42 1.15", "H 0.01 -3.06 -1.04", "H 2.64 1.54 -1.04", "H -2.66 1.52 -1.04", "Ru -1.34 2.36 -2.18", "Ru 2.71 -0.02 -2.18", "Ru -1.37 -2.34 -2.18", "Ru 0.00 0.00 -2.14", "H 4.00 -0.77 -1.10", "H -1.33 3.85 -1.10", "H -2.66 -3.08 -1.10", "Ru -2.65 -0.01 -2.07", "Ru 1.32 2.30 -2.07", "Ru 1.33 -2.29 -2.07"]}}, "lone_adatom": {"binding_against_the_free_atom_eV": {"r²SCAN+rVV10": 3.47, "RPBE": 3.22, "PBEsol": 4.54}, "in_r²SCAN+rVV10": {"each_atom's_nearest_in_the_slab_ang": ["H 1.90, H 1.99, H 2.16, Ru 2.22, Ru 2.31"], "heights_over_the_clean_slab's_highest_atom_but_H_ang": [1.72], "slab_bonds_parted": {"H–Ru": 4}, "largest_move_of_a_slab_atom_but_H_ang": 0.17, "bader_charge_e": 0.86, "atoms'_Hirshfeld_moments_muB": [0.0], "moment_of_the_cell_muB": 0.0, "work_function_eV": 4.36}}, "free_atom's_unpaired_electrons": {"r²SCAN+rVV10": 6.0, "RPBE": 6.0, "PBEsol": 6.0}, "bulk_metal_cohesive_energy_eV": {"r²SCAN+rVV10": 5.99, "RPBE": 5.65, "PBEsol": 7.12}, "clean_slab_in_r²SCAN+rVV10": {"work_function_eV": 5.06}, "other_runs": "Those of the lone adatom, the clean slab and the other references are in this pair's record of two atoms, and each smaller cluster's in its own.", "notes_on_the_results": {"doubts": ["On the learned potentials, bonds of the slab parted under 69% of the clusters of four that were let down on it. Such structures are many, so a lower one may well have been missed, for the lone adatom too."]}, "run_times": ["relaxations with a learned potential, and not DFT, 2 runs (83 atoms): 12 to 25 s each on one shared H100.", "search for a cluster's structures on the learned potential PET-MAD-S v1.6.0 (83 atoms): 1,480 s on 8 vCPUs (AMD EPYC).", "search for a cluster's structures on the learned potential PET-OMat-S v1.0.0 (83 atoms): 1,037 s on 8 vCPUs (AMD EPYC).", "r²SCAN+rVV10 points of a first look at a cluster, in the DFT code, 6 runs (83 atoms): 195 to 538 s each on 8 vCPUs (AMD EPYC, Intel Xeon).", "r²SCAN+rVV10 points of a first look at a cluster (first steps chosen on PET-MAD-S v1.6.0, corrected to them), in the DFT code (83 atoms): 425 s on 8 vCPUs (Intel Xeon).", "r²SCAN+rVV10 points of a first look at a cluster (first steps chosen on PET-OMat-S v1.0.0, corrected to them), in the DFT code, 2 runs (83 atoms): 220 to 222 s each on 8 vCPUs (AMD EPYC).", "r²SCAN+rVV10 points that relax a cluster (first steps chosen on PET-OMat-S v1.0.0, corrected to them), in the DFT code (83 atoms): 75 s on 8 vCPUs (AMD EPYC).", "r²SCAN+rVV10 points that relax a cluster, with the search for lower states (first steps chosen on PET-OMat-S v1.0.0, corrected to them), in the DFT code (83 atoms): 971 s on 16 vCPUs (Intel Xeon).", "RPBE points that relax a cluster, with the search for lower states (first steps chosen on PET-OMat-S v1.0.0, corrected to them), in the DFT code (83 atoms): 510 s on 16 vCPUs (Intel Xeon).", "PBEsol points that relax a cluster, with the search for lower states (first steps chosen on PET-OMat-S v1.0.0, corrected to them), in the DFT code (83 atoms): 663 s on 16 vCPUs (Intel Xeon).", "r²SCAN+rVV10 single points of a cluster lifted off its slab, with the search for lower states, in the DFT code (3 atoms): 315 s on 8 vCPUs (AMD EPYC)."]}